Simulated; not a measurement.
{"formula": "NaAcP2S6", "space_group": "P-1", "property": "orbital make-up of the electronic states", "method": {"name": "r²SCAN, with Löwdin's projections of the states", "program": "our DFT code", "known_error": "In our tests on 61 crystals, our DFT code and VASP agreed within 0.05 eV on a centre and 1 point on a share nine times in ten, but another choice of orbitals often changes a share by 10 to 60% of itself, and typically moves a centre by 0.1 eV, or by 0.3 for an early metal's d and 0.7 for a metal's p."}, "notes": ["Our DFT code projects the states on free atoms' orbitals, made orthogonal by Löwdin's method, and our own script averages over energy, so counts and shares are approximate.", "A shell's centre is the mean energy of the middle 80% of its filled states, over all its element's atoms, and its marks are the means around their 10% and 90% points. Its count includes its share of the bonds, so a formally empty shell has one too.", "Energies are from the valence-band top, and states are counted down to −12 eV, or −17 for Ac 6d, P 3p and S 3p. A shell may have gaps between its marks, so its centre is a mean and needn't be a level. Weight in a distant band can pull a mark far out, and the centre too.", "The shares of the highest filled and the lowest empty state are means over any states that are degenerate with them. Those within 0.3 eV can differ, since a flatter band nearby can outweigh that state.", "The rest of the states lies in shells that aren't named, such as most elements' outer s, or in no orbital, as between the atoms. Most metals' empty p shells aren't projected on, so their neighbours' counts and shares take in part of that weight.", "The d shell of Ac is wide enough to take in part of the neighbours' states, so its weight in the filled states can be too high.", "The f shell of Ac is empty in the free atom, so its count is mixed in from other states, and its weight in the filled states depends much on the projection.", "r²SCAN puts the empty f levels of Ac too low, so their share of the lowest empty states can be too high.", "The values leave out spin–orbit coupling.", "The remaining notes are on the crystal's structure and ground state.", "The gap in r²SCAN is typically 20 to 30% too narrow, by our tests."], "structure": {"cell": {"a": 7.18, "b": 7.402, "c": 9.582, "alpha": 87.76, "beta": 85.86, "gamma": 86.8}, "sites": [["Na", "2i", 0.0115, 0.0923, 0.2203], ["Ac", "2i", 0.4868, 0.6076, 0.2503], ["P", "2i", 0.1357, 0.5395, 0.536], ["P", "2i", 0.4399, 0.8935, 0.9393], ["S", "2i", 0.105, 0.536, 0.7477], ["S", "2i", 0.1868, 0.7842, 0.4471], ["S", "2i", 0.2124, 0.8087, 0.056], ["S", "2i", 0.321, 0.3364, 0.4685], ["S", "2i", 0.3497, 0.3047, 0.0624], ["S", "2i", 0.3846, 0.9997, 0.7496]], "relaxed_in": "r²SCAN", "starting_structure": "a guess, made by putting other elements into another crystal's structure, and relaxing or resizing it with learned potentials"}, "values": {"filled_shells": {"Ac 6d": {"electrons_per_atom": 1.7, "centre_eV": null, "lower_mark_eV": null, "upper_mark_eV": -0.8}, "Ac 5f": {"electrons_per_atom": 0.4, "centre_eV": -1.91, "lower_mark_eV": -5.7, "upper_mark_eV": -0.4}, "P 3p": {"electrons_per_atom": 2.9, "centre_eV": null, "lower_mark_eV": null, "upper_mark_eV": -2.8}, "S 3p": {"electrons_per_atom": 4.6, "centre_eV": -1.97, "lower_mark_eV": -5.4, "upper_mark_eV": -0.5}}, "shares_within_0.3_eV_of_the_valence_band_top_percent": {"S 3p": 91, "P 3p": 3, "Ac 6d": 1, "Ac 5f": 1, "the rest": 4}, "shares_within_0.3_eV_of_the_conduction_band_bottom_percent": {"S 3p": 29, "Ac 6d": 23, "P 3p": 13, "Ac 5f": 3, "the rest": 32}, "shares_of_the_highest_filled_state_percent": {"S 3p": 90, "P 3p": 3, "Ac 6d": 2, "Ac 5f": 1, "the rest": 4}, "shares_of_the_lowest_empty_state_percent": {"S 3p": 29, "Ac 6d": 24, "P 3p": 18, "Ac 5f": 1, "the rest": 27}}, "ground_state": {"method": "r²SCAN", "program": "our DFT code", "energy_above_hull_meV_per_atom": 0, "magnetic_order": "none"}, "notes_on_the_results": {"notes": ["Part of Ac 6d lies far down, among the s bands, which pull its lower mark down to −13.0 eV, and can pull its centre too, which comes out at −3.77 eV, so neither is given as a value.", "Part of P 3p lies far down, among the s bands, which pull its lower mark down to −12.8 eV, and can pull its centre too, which comes out at −6.86 eV, so neither is given as a value."]}, "run_times": {"this_property": ["Our DFT code, r²SCAN single point with density of states (20 atoms, 48 k-points, 384-point k-mesh for the density of states): 1.9 min on 16 vCPUs (Intel Xeon)."]}}